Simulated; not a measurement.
{"material": "P6₃/mmc Tm(10-10) on Pnma GeS(100)", "family": "metals on semiconductors and insulators", "design": {"substrate": "GeS", "film": "Tm", "fit": 1}, "method": "One abrupt interface between two stoichiometric slabs in vacuum, at 0 K, with the film strained to the substrate. Indices are on the axes of each space group's standard setting. Each crystal was relaxed beforehand in r²SCAN+rVV10 in VASP. The learned potential PET-MAD ranked its faces and endings, and with D3 chose the arrangement, and but for magnetic metals and some other magnets set the film's thinning and inner displacements and each slab's far face, which DFT holds as they are. r²SCAN+rVV10 in our DFT code (PAW, 480 eV, dipole correction) relaxed up to 6 Å on each side of the interface, and the same atoms of each slab alone, for up to three pairs of endings. The values are those of the pair with the highest work of separation less the cost of its two cuts, which is the potential's less what the bare slabs gain in DFT. Band edges are those of the unstrained bulk crystals in HSE06, plus any spin–orbit shift from r²SCAN in VASP, lined up by the atoms' potentials in each slab's middle, and followed to the interface along any field there.", "check_against_measurements": {"summary": "The barriers were compared with published measurements on 249 pairs, whatever face was measured and with a pair's two barriers related by its measured gap, and were 0.45 eV off for electrons and 0.53 for holes (root mean square), with the largest misses on wide gaps. Their differences between two substrates under one metal beat predicting none, though for electrons only narrowly without the gaps of over 5 eV, but those between two metals on one substrate didn't: they were 0.44 eV off against 0.38, though 70% of those measured at 0.2 eV or more had the right sign. The works were compared with those of 62 pairs, mostly from liquid drops on ceramics or glass and then raised by 28% (the median by which the solid metals' calculated surface energies exceed their liquids' measured surface tensions), and were 0.76 J/m² too high on average, most of all on nitrides, SiC and diamond, and their differences were worse than predicting none (1.04 against 0.54 J/m²). The dipole is unchecked. Where two metals' barriers were calculated to differ by 0.65 eV or more, the measured difference was typically a third of that, so a ranking of metals is the calculation's, and may not hold in real contacts. The 25 electron barriers that were calculated at 0.6 eV or less, with 1.5 eV or more for holes, were 0.5 eV too low on average. About a fifth of the library was added after this comparison: most of its magnets, ordered alloys and semimetals, every crystal of over 24 atoms, and those with Pr, Nd or a noble gas. Eleven electron barriers with those metals, seven of them Cr's, were then 0.77 eV off, or 0.43 without Cr on BN, which was 2.2 eV too low. Three more were stopped unfinished.", "properties": {"electron barrier": {"bar": "missed, with an error in a change of substrate of 0.63 eV, against a bar of 0.40 and 1.31 for predicting no change", "least_change_taken_as_resolved": "0.65 eV"}, "hole barrier": {"bar": "missed, with an error in a change of substrate of 0.80 eV, against a bar of 0.40 and 1.71 for predicting no change", "least_change_taken_as_resolved": "0.8 eV"}}, "failed": {"a barrier's change between two metals on one substrate": "an error of 0.44 eV, against a bar of 0.40 and 0.38 for predicting no change", "work of separation": "an error in a change of 1.04 J/m², against a bar of 0.45 and 0.54 for predicting no change"}}, "known_limit": "Against measurements of liquid metals on crystals with a gap, this method's works of separation did worse than predicting no change. They are those of ideal, clean faces, and can be many times the measured ones, above all on diamond, SiC and nitrides. Where our DFT code holds a lanthanide's 4f shell in the core, it uses pslibrary's PAW files with an added f projector. That projector was set by agreement with VASP, so a repeat in VASP isn't wholly independent.", "warnings": ["The 4f electrons of Tm are held in the core, as for a trivalent atom, by pslibrary's PAW files with an added f projector that was set by agreement with VASP.", "Nothing tests how far the two crystals would react in time, or whether this interface could be grown. Other faces, endings or oxygen contents can give very different values."], "caution": "Some of these results are doubtful; see the notes after them.", "substrate": {"formula": "GeS", "space_group": "Pnma", "lattice_lengths_A": [10.519, 3.602, 4.409], "face": "(100)", "cells_in_the_ending": 1, "outer_planes_before_relaxing": "GeS, GeS at 2.5 Å", "on_the_relaxed_bare_face": "each element's outermost atom lies at a depth of 0.0 Å for Ge and 0.3 Å for S", "hse06_gap_eV": 1.69, "r2scan_rvv10_gap_without_spin_orbit_coupling_eV": 1.3, "spin_orbit_coupling_included": true, "bare_ionisation_energy_eV": 5.16, "bare_electron_affinity_eV": 3.47}, "film": {"formula": "Tm", "space_group": "P6_3/mmc", "lattice_lengths_A": [3.548, 3.548, 5.491], "face": "(10-10)", "cells_in_the_ending": 1, "outer_planes_before_relaxing": "Tm, Tm at 1.0 Å", "note": "The lattice lengths are the unstrained crystal's, and the bare levels the strained film's.", "bare_work_function_eV": 3.59}, "fit": "4 cells of Tm(10-10) on 5 of GeS(100), with [1-210] along [010], in 79.4 Å² and 132 atoms; the film is strained by +1.5% and +0.4% in the plane and −0.7% along its normal", "values": {"electron_barrier_eV": 0.34, "hole_barrier_eV": 1.35, "work_of_separation_J_per_m2": 2.4, "shortest_distance_across_A": 2.65, "interface_dipole_eV": -0.22}, "standard_errors": {}, "definitions": {"electron_barrier_eV": "The substrate's conduction edge less the Fermi level.", "hole_barrier_eV": "The Fermi level less the substrate's valence edge.", "work_of_separation_J_per_m2": "The energy to part the interface into two relaxed slabs, with the film still strained.", "shortest_distance_across_A": "The shortest distance between an atom of the substrate and one of the film.", "interface_dipole_eV": "How far joining raises the film's levels against the substrate's, from where a common vacuum level puts them."}, "search": ["the learned potential PET-MAD, with D3's dispersion, relaxed 32 placings, and has a work of separation of 2.44 J/m² for this one", "GeS ends, before relaxing and in one cell of its face, in GeS, GeS at 2.5 Å", "Tm ends, before relaxing and in one cell of its face, in Tm, Tm at 1.0 Å", "the potential has no spin, and was given Y in place of Tm"], "other_endings": [], "bonding": "shortest distance across 2.65 Å (Tm–S, the film's atom first); contacts within 1.17 times their covalent radii and 0.7 Å of both atoms' shortest: Tm–S 17.6 per nm² at 2.65–3.01 Å, Tm–Ge 18.9 per nm² at 2.73–3.39 Å", "structure": {"cell_A": [[3.602, 0.0, 0.0], [0.0, 22.047, 0.0], [0.0, 0.0, 50.4]], "symbols": "Ge S S Ge Ge S S Ge Ge S S Ge Ge S S Ge Ge S S Ge Ge S S Ge Ge S S Ge Ge S S Ge Ge S S Ge Ge S S Ge Ge S S Ge Ge S S Ge Ge S S Ge Ge S S Ge Ge S S Ge Ge S S Ge Ge S S Ge Ge S S Ge Ge S S Ge Ge S S Ge Ge S S Ge Ge S S Ge Ge S S Ge Ge S S Ge Ge S S Ge Tm Tm Tm Tm Tm Tm Tm Tm Tm Tm Tm Tm Tm Tm Tm Tm Tm Tm Tm Tm Tm Tm Tm Tm Tm Tm Tm Tm Tm Tm Tm Tm", "substrate_atoms": 100, "positions_from_the_learned_potential_A": [[2.7, 2.65, 6.83], [0.9, 4.25, 7.14], [2.7, 2.06, 9.17], [0.9, 0.46, 9.47], [2.7, 3.83, 12.19], [0.9, 2.24, 12.49], [2.7, 0.03, 14.56], [0.9, 1.63, 14.85], [2.7, 2.78, 17.45], [0.9, 4.38, 17.75], [2.7, 2.17, 19.82], [0.9, 0.58, 20.11], [2.7, 3.83, 22.71], [0.9, 2.24, 23.01], [2.7, 0.03, 25.08], [0.9, 1.63, 25.37], [2.7, 3.29, 27.62], [0.9, 4.66, 28.21], [2.66, 2.49, 31.3], [0.87, 0.77, 31.29], [2.7, 7.06, 6.83], [0.9, 8.66, 7.14], [2.7, 6.47, 9.17], [0.9, 4.87, 9.47], [2.7, 8.24, 12.19], [0.9, 6.64, 12.49], [2.7, 4.44, 14.56], [0.9, 6.03, 14.85], [2.7, 7.19, 17.45], [0.9, 8.79, 17.75], [2.7, 6.58, 19.82], [0.9, 4.99, 20.11], [2.7, 8.24, 22.71], [0.9, 6.64, 23.01], [2.7, 4.44, 25.08], [0.9, 6.03, 25.37], [2.68, 7.51, 27.46], [0.88, 8.83, 28.34], [2.65, 7.65, 31.36], [0.85, 6.06, 31.55], [2.7, 11.46, 6.83], [0.9, 13.07, 7.14], [2.7, 10.87, 9.17], [0.9, 9.28, 9.47], [2.7, 12.65, 12.19], [0.9, 11.05, 12.49], [2.7, 8.85, 14.56], [0.9, 10.44, 14.85], [2.7, 11.6, 17.45], [0.9, 13.2, 17.75], [2.7, 10.99, 19.82], [0.9, 9.4, 20.11], [2.7, 12.65, 22.71], [0.9, 11.05, 23.01], [2.7, 8.85, 25.08], [0.9, 10.44, 25.37], [0.84, 10.82, 29.6], [0.6, 12.51, 28.16], [2.62, 13.01, 31.61], [2.65, 10.73, 31.25], [2.7, 15.87, 6.83], [0.9, 17.47, 7.14], [2.7, 15.28, 9.17], [0.9, 13.69, 9.47], [2.7, 17.06, 12.19], [0.9, 15.46, 12.49], [2.7, 13.26, 14.56], [0.9, 14.85, 14.85], [2.7, 16.01, 17.45], [0.9, 17.61, 17.75], [2.7, 15.4, 19.82], [0.9, 13.81, 20.11], [2.7, 17.06, 22.71], [0.9, 15.46, 23.01], [2.7, 13.26, 25.08], [0.9, 14.85, 25.37], [2.84, 16.05, 27.65], [1.02, 17.43, 28.25], [2.62, 16.39, 31.43], [0.43, 14.38, 29.41], [2.7, 20.28, 6.83], [0.9, 21.88, 7.14], [2.7, 19.69, 9.17], [0.9, 18.09, 9.47], [2.7, 21.47, 12.19], [0.9, 19.87, 12.49], [2.7, 17.67, 14.56], [0.9, 19.26, 14.85], [2.7, 20.42, 17.45], [0.9, 22.02, 17.75], [2.7, 19.81, 19.82], [0.9, 18.22, 20.11], [2.7, 21.47, 22.71], [0.9, 19.87, 23.01], [2.7, 17.67, 25.08], [0.9, 19.26, 25.37], [2.67, 20.89, 28.77], [0.87, 0.48, 28.9], [2.66, 20.81, 31.2], [0.81, 17.9, 31.55], [0.84, 17.44, 43.57], [2.64, 20.19, 42.46], [2.65, 17.44, 40.47], [0.85, 20.19, 39.4], [0.83, 17.44, 37.3], [2.65, 20.22, 36.18], [2.63, 17.39, 34.15], [0.85, 20.2, 33.11], [0.84, 11.92, 43.57], [2.64, 14.68, 42.46], [2.65, 11.92, 40.47], [0.85, 14.68, 39.4], [0.84, 11.91, 37.24], [2.64, 14.68, 36.09], [2.65, 11.88, 34.1], [0.82, 14.71, 32.61], [0.84, 6.41, 43.57], [2.64, 9.16, 42.46], [2.65, 6.41, 40.47], [0.85, 9.17, 39.4], [0.85, 6.39, 37.28], [2.65, 9.13, 36.15], [2.66, 6.41, 34.13], [0.85, 9.04, 32.96], [0.84, 0.9, 43.57], [2.64, 3.65, 42.46], [2.65, 0.9, 40.47], [0.85, 3.66, 39.4], [0.85, 0.91, 37.19], [2.65, 3.63, 36.15], [2.66, 0.94, 33.93], [0.86, 3.72, 33.0]], "relaxed_positions_A": [[2.7, 2.65, 6.83], [0.9, 4.25, 7.14], [2.7, 2.06, 9.17], [0.9, 0.46, 9.47], [2.7, 3.83, 12.19], [0.9, 2.24, 12.49], [2.7, 0.03, 14.56], [0.9, 1.63, 14.85], [2.7, 2.78, 17.45], [0.9, 4.38, 17.75], [2.7, 2.17, 19.82], [0.9, 0.58, 20.11], [2.7, 3.83, 22.71], [0.9, 2.24, 23.01], [2.7, 0.03, 25.08], [0.9, 1.63, 25.37], [2.69, 3.33, 27.62], [0.89, 4.71, 28.22], [2.65, 2.49, 31.29], [0.86, 0.76, 31.35], [2.7, 7.06, 6.83], [0.9, 8.66, 7.14], [2.7, 6.47, 9.17], [0.9, 4.87, 9.47], [2.7, 8.24, 12.19], [0.9, 6.64, 12.49], [2.7, 4.44, 14.56], [0.9, 6.03, 14.85], [2.7, 7.19, 17.45], [0.9, 8.79, 17.75], [2.7, 6.58, 19.82], [0.9, 4.99, 20.11], [2.7, 8.24, 22.71], [0.9, 6.64, 23.01], [2.7, 4.44, 25.08], [0.9, 6.03, 25.37], [2.68, 7.54, 27.35], [0.88, 8.83, 28.25], [2.66, 7.77, 31.32], [0.86, 6.08, 31.56], [2.7, 11.46, 6.83], [0.9, 13.07, 7.14], [2.7, 10.87, 9.17], [0.9, 9.28, 9.47], [2.7, 12.65, 12.19], [0.9, 11.05, 12.49], [2.7, 8.85, 14.56], [0.9, 10.44, 14.85], [2.7, 11.6, 17.45], [0.9, 13.2, 17.75], [2.7, 10.99, 19.82], [0.9, 9.4, 20.11], [2.7, 12.65, 22.71], [0.9, 11.05, 23.01], [2.7, 8.85, 25.08], [0.9, 10.44, 25.37], [0.88, 10.81, 29.62], [0.53, 12.53, 28.23], [2.62, 13.07, 31.59], [2.68, 10.74, 31.27], [2.7, 15.87, 6.83], [0.9, 17.47, 7.14], [2.7, 15.28, 9.17], [0.9, 13.69, 9.47], [2.7, 17.06, 12.19], [0.9, 15.46, 12.49], [2.7, 13.26, 14.56], [0.9, 14.85, 14.85], [2.7, 16.01, 17.45], [0.9, 17.61, 17.75], [2.7, 15.4, 19.82], [0.9, 13.81, 20.11], [2.7, 17.06, 22.71], [0.9, 15.46, 23.01], [2.7, 13.26, 25.08], [0.9, 14.85, 25.37], [2.8, 15.87, 27.64], [1.01, 17.25, 28.25], [2.61, 16.37, 31.43], [0.26, 14.36, 29.55], [2.7, 20.28, 6.83], [0.9, 21.88, 7.14], [2.7, 19.69, 9.17], [0.9, 18.09, 9.47], [2.7, 21.47, 12.19], [0.9, 19.87, 12.49], [2.7, 17.67, 14.56], [0.9, 19.26, 14.85], [2.7, 20.42, 17.45], [0.9, 22.02, 17.75], [2.7, 19.81, 19.82], [0.9, 18.22, 20.11], [2.7, 21.47, 22.71], [0.9, 19.87, 23.01], [2.7, 17.67, 25.08], [0.9, 19.26, 25.37], [2.66, 20.9, 28.79], [0.85, 0.5, 28.95], [2.64, 20.75, 31.24], [0.8, 17.92, 31.52], [0.84, 17.43, 43.21], [2.64, 20.18, 42.09], [2.65, 17.43, 40.11], [0.85, 20.19, 39.04], [0.84, 17.42, 37.03], [2.65, 20.23, 36.02], [2.63, 17.4, 34.06], [0.84, 20.23, 33.11], [0.84, 11.92, 43.21], [2.64, 14.67, 42.09], [2.65, 11.92, 40.11], [0.85, 14.68, 39.04], [0.85, 11.92, 36.99], [2.64, 14.65, 35.94], [2.66, 11.88, 34.02], [0.83, 14.73, 32.66], [0.84, 6.41, 43.21], [2.64, 9.16, 42.09], [2.65, 6.41, 40.11], [0.85, 9.16, 39.04], [0.85, 6.39, 37.02], [2.66, 9.16, 36.02], [2.66, 6.46, 34.02], [0.87, 9.06, 32.92], [0.84, 0.9, 43.21], [2.64, 3.65, 42.09], [2.65, 0.9, 40.11], [0.85, 3.65, 39.04], [0.85, 0.91, 36.95], [2.65, 3.64, 36.0], [2.65, 0.99, 33.89], [0.85, 3.74, 32.96]], "largest_force_eV_per_A": 0.04}, "notes_on_the_results": {"warnings": ["The joined cell has rearranged, moving an atom of Ge in GeS by 2.6 Å, and another search could end elsewhere."]}, "run_times": ["structure search with the learned potential PET-MAD and D3 (132 atoms): 297 s on 16 vCPUs (AMD EPYC).", "r²SCAN+rVV10 potentials and edges of a bulk crystal in our DFT code (8 atoms): 6 s on 16 vCPUs (Intel Xeon).", "HSE06 band edges of a bulk crystal in our DFT code (8 atoms): 6 s on 16 vCPUs (AMD EPYC).", "r²SCAN+rVV10 relaxation of a slab in our DFT code, 3 runs (32 to 132 atoms): 50 to 740 s each on 16 vCPUs (AMD EPYC).", "r²SCAN+rVV10 single point of a slab in our DFT code (132 atoms): 193 s on 60 vCPUs (Intel Xeon).", "r²SCAN+rVV10 single point of a slab in our DFT code, 2 runs (32 to 100 atoms): 32 to 182 s each on 16 vCPUs (AMD EPYC)."]}